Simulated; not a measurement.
{"material": "P-3m1 BaMg₂As₂(0001) on Cmcm La₃TaO₇(110)", "family": "junctions of semiconductors and insulators", "design": {"substrate": "La3TaO7", "film": "BaMg2As2", "fit": 1}, "method": "One abrupt interface between two stoichiometric slabs in vacuum, at 0 K, with the film strained to the substrate. Indices are on the axes of each space group's standard setting. Each crystal was relaxed beforehand in r²SCAN+rVV10 in VASP. The learned potential PET-MAD ranked its faces and endings, and with D3 chose the arrangement, and but for magnetic metals and some other magnets set the film's thinning and inner displacements and each slab's far face, which DFT holds as they are. r²SCAN+rVV10 in our DFT code (PAW, 480 eV, dipole correction) relaxed up to 6 Å on each side of the interface, and the same atoms of each slab alone, for up to three pairs of endings. The values are those of the pair with the highest work of separation less the cost of its two cuts, which is the potential's less what the bare slabs gain in DFT. Band edges are those of the unstrained bulk crystals in HSE06, plus any spin–orbit shift from r²SCAN in VASP, lined up by the atoms' potentials in each slab's middle, and followed to the interface along any field there.", "check_against_measurements": {"summary": "The valence offsets were compared with published measurements on 103 pairs, whatever face was measured, and the conduction offsets on 40, many of them derived from measured gaps. They were 0.91 and 0.93 eV off (root mean square). Half of the valence offsets were within 0.38 eV, but 19 missed by over 1 eV, and the worst by 3.9 eV. Sorted afterwards, those with a face that is said to be made neutral by a partly filled plane, or with a warning of a field, did no better than predicting no change, and those with a gap of over 6 eV were about 1.2 eV off. The work and the dipole are unchecked. About a fifth of the library was added after this comparison: most of its magnets, ordered alloys and semimetals, every crystal of over 24 atoms, and those with Pr, Nd or a noble gas.", "properties": {"valence offset": {"bar": "missed, with a mean error in a change of 0.92 eV, against a bar of 0.35 and 1.76 for predicting no change", "least_change_taken_as_resolved": "0.95 eV"}, "conduction offset": {"bar": "missed, with a mean error in a change of 0.70 eV, against a bar of 0.35 and 1.42 for predicting no change", "least_change_taken_as_resolved": "0.95 eV"}}}, "warnings": ["Nothing tests how far the two crystals would react in time, or whether this interface could be grown. Other faces, endings or oxygen contents can give very different values."], "caution": "Some of these results are doubtful; see the notes after them.", "substrate": {"formula": "La3TaO7", "space_group": "Cmcm", "lattice_lengths_A": [11.17, 7.529, 7.749], "face": "(110)", "cells_in_the_ending": 1, "outer_planes_before_relaxing": "La, LaO at 0.6 Å, O₃ at 1.1 Å, LaO₃ at 2.8 Å (the cut goes through a plane of La₂, and leaves it partly filled, with La)", "on_the_relaxed_bare_face": "each element's outermost atom lies at a depth of 0.0 Å for La, 0.2 Å for O and 2.8 Å for Ta", "hse06_gap_eV": 4.93, "r2scan_rvv10_gap_without_spin_orbit_coupling_eV": 3.94, "spin_orbit_coupling_included": true, "bare_ionisation_energy_eV": 4.75, "bare_electron_affinity_eV": -0.18}, "film": {"formula": "BaMg2As2", "space_group": "P-3m1", "lattice_lengths_A": [4.468, 4.468, 7.729], "face": "(0001)", "cells_in_the_ending": 1, "outer_planes_before_relaxing": "Mg, As at 0.8 Å, Ba at 2.9 Å", "on_the_relaxed_bare_face": "each element's outermost atom lies at a depth of 0.0 Å for Mg, 0.6 Å for As and 2.8 Å for Ba", "note": "The lattice lengths are the unstrained crystal's, and the bare levels the strained film's.", "hse06_gap_eV": 1.57, "r2scan_rvv10_gap_without_spin_orbit_coupling_eV": 1.4, "spin_orbit_coupling_included": true, "bare_ionisation_energy_eV": 4.28, "bare_electron_affinity_eV": 2.7}, "fit": "6 cells of BaMg₂As₂(0001) on 2 of La₃TaO₇(110), with [1-100] along [001], in 104.4 Å² and 222 atoms; the film is strained by +0.5% and +0.1% in the plane and −0.1% along its normal", "values": {"valence_offset_eV": 2.82, "conduction_offset_eV": -0.54, "work_of_separation_J_per_m2": 1.48, "shortest_distance_across_A": 1.92, "interface_dipole_eV": 2.34, "alignment": "straddling (type I), with the lower conduction edge in BaMg₂As₂ and the higher valence edge in BaMg₂As₂"}, "standard_errors": {}, "definitions": {"valence_offset_eV": "The film's valence edge less the substrate's.", "conduction_offset_eV": "The film's conduction edge less the substrate's.", "work_of_separation_J_per_m2": "The energy to part the interface into two relaxed slabs, with the film still strained.", "shortest_distance_across_A": "The shortest distance between an atom of the substrate and one of the film.", "interface_dipole_eV": "How far joining raises the film's levels against the substrate's, from where a common vacuum level puts them."}, "search": ["the learned potential PET-MAD, with D3's dispersion, relaxed 48 placings of 3 pairs of endings, and has a work of separation of 1.21 J/m² for this one", "La₃TaO₇ ends, before relaxing and in one cell of its face, in La, LaO at 0.6 Å, O₃ at 1.1 Å, LaO₃ at 2.8 Å (the cut goes through a plane of La₂, and leaves it partly filled, with La)", "BaMg₂As₂ ends, before relaxing and in one cell of its face, in Mg, As at 0.8 Å, Ba at 2.9 Å"], "other_endings": ["in the same DFT with La₃TaO₇ ending in O, La at 0.7 Å, La at 1.1 Å, O₃ at 1.8 Å (the cut goes through a plane of La₂, and leaves it partly filled, with La), which ranks 0.54 J/m² behind: valence offset +2.18 eV, conduction offset −1.17 eV, dipole +0.79 eV and work of separation 0.84 J/m², with a bare ionisation energy of 5.67 eV for La₃TaO₇ and Mg–O nearest across (its joined cell's furthest atom, of O, moved 1.29 Å; less sure, for a rearranged joined cell)", "in the same DFT with La₃TaO₇ ending in O, La at 0.5 Å, La at 1.0 Å, O at 1.6 Å (the cut goes through a plane of O₃, and leaves it partly filled, with O), which ranks 0.79 J/m² behind: valence offset +1.29 eV, conduction offset −2.06 eV, dipole +0.25 eV and work of separation 0.73 J/m², with a bare ionisation energy of 5.32 eV for La₃TaO₇ and Mg–O nearest across (its joined cell's furthest atom, of O, moved 1.04 Å)"], "bonding": "shortest distance across 1.92 Å (Mg–O, the film's atom first); contacts within 1.17 times their covalent radii and 0.7 Å of both atoms' shortest: Mg–O 7.7 per nm² at 1.92–2.23 Å, As–La 6.7 per nm² at 2.98–3.66 Å, Mg–La 1.0 per nm² at 3.16 Å", "structure": {"cell_A": [[0.0, 7.749, 0.0], [-13.471, 0.0, 0.0], [0.0, 0.0, 56.0]], "symbols": "La La O O O O O O O La Ta Ta La O O O O O O O La La La La O O O O O O O La Ta Ta La O O O O O O O La La La La O O O O O O O La Ta Ta La O O O O O O O La La La La O O O O O O O La Ta Ta La O O O O O O O La La La La O O O O O O O La Ta Ta La O O O O O O O La La La La O O O O O O O La Ta Ta La O O O O O O O La La Mg As Ba As Mg Mg As Ba As Mg Mg As Ba As Mg Mg As Ba As Mg Mg As Ba As Mg Mg As Ba As Mg Mg As Ba As Mg Mg As Ba As Mg Mg As Ba As Mg Mg As Ba As Mg Mg As Ba As Mg Mg As Ba As Mg Mg As Ba As Mg Mg As Ba As Mg Mg As Ba As Mg Mg As Ba As Mg Mg As Ba As Mg Mg As Ba As Mg", "substrate_atoms": 132, "positions_from_the_learned_potential_A": [[-5.81, 7.46, 7.61], [-2.54, 2.22, 8.15], [-0.37, 5.9, 7.9], [-0.39, 1.55, 8.1], [-3.84, 4.07, 8.48], [-3.55, 0.12, 8.41], [-4.23, 1.98, 10.15], [-5.83, 4.2, 10.61], [-5.71, 7.4, 10.03], [-0.91, 5.72, 10.09], [-3.78, 0.05, 10.41], [-3.95, 3.96, 10.38], [-6.75, 1.91, 10.49], [-1.92, 3.41, 10.21], [-1.88, 0.31, 10.68], [-3.46, 5.85, 10.71], [-3.84, 3.67, 12.38], [-4.13, 0.25, 12.33], [-0.63, 5.85, 12.48], [-0.37, 1.94, 12.83], [-5.04, 5.81, 13.03], [-1.68, 0.0, 13.48], [-1.68, 3.87, 13.48], [-5.05, 1.94, 13.94], [-2.99, 5.81, 14.13], [-2.78, 1.94, 14.45], [-5.94, 4.14, 14.67], [-5.94, 7.48, 14.67], [-6.59, 1.94, 16.2], [-1.51, 4.14, 16.22], [-1.51, 7.48, 16.22], [-3.37, 5.81, 16.44], [-6.31, 0.0, 16.6], [-6.31, 3.87, 16.6], [-2.52, 1.94, 16.77], [-4.38, 3.61, 16.98], [-4.38, 0.27, 16.98], [-6.04, 5.81, 17.01], [-6.68, 3.61, 18.54], [-6.68, 0.27, 18.54], [-3.11, 5.81, 18.75], [-2.9, 1.94, 19.07], [-0.84, 5.81, 19.27], [-4.21, 0.0, 19.72], [-4.21, 3.87, 19.72], [-0.85, 1.94, 20.18], [-5.53, 5.83, 20.51], [-5.21, 1.95, 20.78], [-1.82, 4.11, 20.77], [-1.95, 7.5, 20.88], [-2.45, 1.91, 22.44], [-4.01, 4.15, 22.47], [-3.94, 7.34, 23.04], [-5.79, 5.79, 22.84], [-2.06, 0.02, 22.76], [-2.12, 3.88, 22.7], [-5.11, 1.89, 23.21], [-0.18, 3.35, 22.93], [-0.2, 0.39, 23.06], [-1.66, 5.81, 23.08], [-2.28, 3.67, 24.64], [-2.29, 0.46, 24.99], [-5.19, 5.19, 25.38], [-6.28, 1.66, 25.2], [-3.02, 5.84, 25.2], [-7.12, 3.64, 25.72], [-12.54, 7.46, 7.61], [-9.27, 2.22, 8.15], [-7.1, 5.9, 7.9], [-7.12, 1.55, 8.1], [-10.58, 4.07, 8.48], [-10.29, 0.12, 8.41], [-10.97, 1.98, 10.15], [-12.56, 4.2, 10.61], [-12.45, 7.4, 10.03], [-7.65, 5.72, 10.09], [-10.51, 0.05, 10.41], [-10.69, 3.96, 10.38], [-0.01, 1.91, 10.49], [-8.65, 3.41, 10.21], [-8.61, 0.31, 10.68], [-10.19, 5.85, 10.71], [-10.58, 3.67, 12.38], [-10.86, 0.25, 12.33], [-7.37, 5.85, 12.48], [-7.11, 1.94, 12.83], [-11.78, 5.81, 13.03], [-8.42, 0.0, 13.48], [-8.42, 3.87, 13.48], [-11.79, 1.94, 13.94], [-9.73, 5.81, 14.13], [-9.51, 1.94, 14.45], [-12.67, 4.14, 14.67], [-12.67, 7.48, 14.67], [-13.32, 1.94, 16.2], [-8.25, 4.14, 16.22], [-8.25, 7.48, 16.22], [-10.1, 5.81, 16.44], [-13.05, 0.0, 16.6], [-13.05, 3.87, 16.6], [-9.26, 1.94, 16.77], [-11.11, 3.61, 16.98], [-11.11, 0.27, 16.98], [-12.77, 5.81, 17.01], [-13.42, 3.61, 18.54], [-13.42, 0.27, 18.54], [-9.85, 5.81, 18.75], [-9.63, 1.94, 19.07], [-7.57, 5.81, 19.27], [-10.94, 0.0, 19.72], [-10.94, 3.87, 19.72], [-7.58, 1.94, 20.18], [-12.33, 5.84, 20.5], [-12.01, 1.87, 20.75], [-8.59, 4.04, 20.76], [-8.81, 7.64, 20.78], [-9.1, 1.98, 22.65], [-10.78, 4.1, 22.34], [-10.65, 7.35, 22.96], [-12.59, 5.67, 22.84], [-8.63, 0.02, 22.77], [-8.84, 4.03, 22.77], [-11.53, 1.89, 23.01], [-6.93, 3.6, 23.19], [-6.77, 0.35, 22.52], [-8.18, 5.86, 22.61], [-9.2, 4.4, 24.63], [-8.56, 7.65, 24.72], [-12.57, 5.45, 25.17], [-11.8, 1.1, 25.35], [-10.61, 6.73, 25.41], [-0.59, 2.01, 25.04], [-4.85, 2.5, 48.39], [-2.61, 1.21, 47.82], [-2.6, 3.79, 45.62], [-4.85, 2.5, 43.52], [-2.6, 1.21, 42.73], [-4.85, 2.5, 40.83], [-2.6, 1.21, 40.03], [-2.6, 3.8, 37.92], [-4.85, 2.5, 35.8], [-2.6, 1.21, 35.0], [-4.85, 2.5, 33.11], [-2.6, 1.21, 32.31], [-2.59, 3.8, 30.14], [-4.86, 2.57, 28.13], [-2.94, 1.1, 27.08], [-9.34, 2.5, 48.39], [-7.1, 1.21, 47.82], [-7.09, 3.79, 45.62], [-9.34, 2.5, 43.52], [-7.09, 1.21, 42.73], [-9.34, 2.5, 40.83], [-7.09, 1.21, 40.03], [-7.09, 3.8, 37.92], [-9.34, 2.5, 35.8], [-7.09, 1.21, 35.0], [-9.34, 2.5, 33.11], [-7.09, 1.21, 32.31], [-7.02, 3.72, 30.23], [-9.15, 2.32, 27.92], [-7.35, 0.41, 26.23], [-7.1, 6.37, 48.39], [-4.85, 5.09, 47.82], [-4.85, 7.66, 45.62], [-7.09, 6.38, 43.52], [-4.85, 5.09, 42.73], [-7.09, 6.38, 40.83], [-4.85, 5.09, 40.03], [-4.85, 7.67, 37.92], [-7.09, 6.38, 35.8], [-4.85, 5.09, 35.0], [-7.09, 6.38, 33.11], [-4.85, 5.09, 32.31], [-4.91, 7.74, 30.13], [-7.26, 6.22, 28.01], [-4.95, 5.1, 27.48], [-0.36, 2.5, 48.39], [-11.59, 1.21, 47.82], [-11.58, 3.79, 45.62], [-0.36, 2.5, 43.52], [-11.58, 1.21, 42.73], [-0.36, 2.5, 40.83], [-11.58, 1.21, 40.03], [-11.58, 3.8, 37.92], [-0.36, 2.5, 35.8], [-11.58, 1.21, 35.0], [-0.36, 2.5, 33.11], [-11.58, 1.21, 32.31], [-11.67, 3.77, 30.33], [-0.39, 2.59, 27.96], [-11.53, 1.52, 27.27], [-11.59, 6.37, 48.39], [-9.34, 5.09, 47.82], [-9.34, 7.66, 45.62], [-11.58, 6.38, 43.52], [-9.34, 5.09, 42.73], [-11.58, 6.38, 40.83], [-9.34, 5.09, 40.03], [-9.34, 7.67, 37.92], [-11.58, 6.38, 35.8], [-9.34, 5.09, 35.0], [-11.58, 6.38, 33.11], [-9.34, 5.09, 32.31], [-9.27, 7.74, 30.22], [-11.49, 6.45, 28.32], [-9.45, 4.85, 27.93], [-2.61, 6.37, 48.39], [-0.36, 5.09, 47.82], [-0.36, 7.66, 45.62], [-2.6, 6.38, 43.52], [-0.36, 5.09, 42.73], [-2.6, 6.38, 40.83], [-0.36, 5.09, 40.03], [-0.36, 7.67, 37.92], [-2.6, 6.38, 35.8], [-0.36, 5.09, 35.0], [-2.6, 6.38, 33.11], [-0.36, 5.09, 32.31], [-0.4, 7.7, 30.16], [-2.61, 6.38, 28.06], [-13.29, 5.12, 26.99]], "relaxed_positions_A": [[-5.81, 7.46, 7.61], [-2.54, 2.22, 8.15], [-0.37, 5.9, 7.9], [-0.39, 1.55, 8.1], [-3.84, 4.07, 8.48], [-3.55, 0.12, 8.41], [-4.23, 1.98, 10.15], [-5.83, 4.2, 10.61], [-5.71, 7.4, 10.03], [-0.91, 5.72, 10.09], [-3.78, 0.05, 10.41], [-3.95, 3.96, 10.38], [-6.75, 1.91, 10.49], [-1.92, 3.41, 10.21], [-1.88, 0.31, 10.68], [-3.46, 5.85, 10.71], [-3.84, 3.67, 12.38], [-4.13, 0.25, 12.33], [-0.63, 5.85, 12.48], [-0.37, 1.94, 12.83], [-5.04, 5.81, 13.03], [-1.68, 0.0, 13.48], [-1.68, 3.87, 13.48], [-5.05, 1.94, 13.94], [-2.99, 5.81, 14.13], [-2.78, 1.94, 14.45], [-5.94, 4.14, 14.67], [-5.94, 7.48, 14.67], [-6.59, 1.94, 16.2], [-1.51, 4.14, 16.22], [-1.51, 7.48, 16.22], [-3.37, 5.81, 16.44], [-6.31, 0.0, 16.6], [-6.31, 3.87, 16.6], [-2.52, 1.94, 16.77], [-4.38, 3.61, 16.98], [-4.38, 0.27, 16.98], [-6.04, 5.81, 17.01], [-6.68, 3.61, 18.54], [-6.68, 0.27, 18.54], [-3.11, 5.81, 18.75], [-2.9, 1.94, 19.07], [-0.84, 5.81, 19.27], [-4.21, 0.0, 19.72], [-4.21, 3.87, 19.72], [-0.85, 1.94, 20.18], [-5.56, 5.79, 20.45], [-5.29, 1.94, 20.77], [-1.76, 4.12, 20.84], [-1.81, 7.47, 20.78], [-2.38, 1.9, 22.41], [-4.04, 4.1, 22.35], [-4.03, 7.43, 22.35], [-5.79, 5.69, 22.76], [-2.1, -0.1, 22.69], [-2.13, 3.86, 22.74], [-4.97, 1.87, 23.13], [-0.24, 3.43, 23.25], [-0.24, 0.37, 23.11], [-1.74, 5.76, 23.21], [-2.69, 3.53, 24.62], [-2.59, 0.18, 24.63], [-5.37, 6.07, 25.24], [-5.79, 1.48, 25.35], [-3.08, 5.76, 25.54], [-7.79, 2.7, 25.9], [-12.54, 7.46, 7.61], [-9.27, 2.22, 8.15], [-7.1, 5.9, 7.9], [-7.12, 1.55, 8.1], [-10.58, 4.07, 8.48], [-10.29, 0.12, 8.41], [-10.97, 1.98, 10.15], [-12.56, 4.2, 10.61], [-12.45, 7.4, 10.03], [-7.65, 5.72, 10.09], [-10.51, 0.05, 10.41], [-10.69, 3.96, 10.38], [-0.01, 1.91, 10.49], [-8.65, 3.41, 10.21], [-8.61, 0.31, 10.68], [-10.19, 5.85, 10.71], [-10.58, 3.67, 12.38], [-10.86, 0.25, 12.33], [-7.37, 5.85, 12.48], [-7.11, 1.94, 12.83], [-11.78, 5.81, 13.03], [-8.42, 0.0, 13.48], [-8.42, 3.87, 13.48], [-11.79, 1.94, 13.94], [-9.73, 5.81, 14.13], [-9.51, 1.94, 14.45], [-12.67, 4.14, 14.67], [-12.67, 7.48, 14.67], [-13.32, 1.94, 16.2], [-8.25, 4.14, 16.22], [-8.25, 7.48, 16.22], [-10.1, 5.81, 16.44], [-13.05, 0.0, 16.6], [-13.05, 3.87, 16.6], [-9.26, 1.94, 16.77], [-11.11, 3.61, 16.98], [-11.11, 0.27, 16.98], [-12.77, 5.81, 17.01], [-13.42, 3.61, 18.54], [-13.42, 0.27, 18.54], [-9.85, 5.81, 18.75], [-9.63, 1.94, 19.07], [-7.57, 5.81, 19.27], [-10.94, 0.0, 19.72], [-10.94, 3.87, 19.72], [-7.58, 1.94, 20.18], [-12.3, 5.9, 20.52], [-12.01, 1.9, 20.79], [-8.45, 4.13, 20.85], [-8.66, 7.46, 20.87], [-9.07, 1.92, 22.29], [-10.76, 4.2, 22.26], [-10.67, 7.54, 23.1], [-12.53, 5.8, 22.92], [-8.72, 0.06, 22.78], [-8.82, 3.98, 22.81], [-11.61, 2.12, 23.1], [-6.96, 3.5, 23.31], [-6.77, 0.16, 22.98], [-8.4, 5.84, 23.21], [-9.49, 3.39, 24.49], [-8.6, 8.33, 24.74], [-12.09, 5.8, 25.16], [-12.13, 1.56, 25.47], [-10.65, 7.52, 25.63], [-1.04, 1.85, 25.21], [-5.41, 3.34, 48.44], [-3.17, 2.05, 47.87], [-3.16, 4.63, 45.67], [-5.41, 3.34, 43.57], [-3.17, 2.05, 42.77], [-5.41, 3.34, 40.88], [-3.17, 2.05, 40.08], [-3.17, 4.63, 37.97], [-5.41, 3.34, 35.85], [-3.17, 2.05, 35.05], [-5.41, 3.34, 33.16], [-3.17, 2.05, 32.36], [-3.12, 4.63, 30.05], [-5.52, 3.47, 28.16], [-4.55, 1.53, 26.84], [-9.91, 3.34, 48.44], [-7.66, 2.05, 47.87], [-7.65, 4.63, 45.67], [-9.9, 3.34, 43.57], [-7.66, 2.05, 42.77], [-9.9, 3.34, 40.88], [-7.66, 2.05, 40.08], [-7.66, 4.63, 37.97], [-9.9, 3.34, 35.85], [-7.66, 2.05, 35.05], [-9.9, 3.34, 33.16], [-7.66, 2.05, 32.36], [-7.56, 4.57, 30.35], [-9.9, 3.3, 28.22], [-6.78, -0.2, 25.18], [-7.66, 7.21, 48.44], [-5.41, 5.93, 47.87], [-5.41, 8.5, 45.67], [-7.66, 7.22, 43.57], [-5.41, 5.93, 42.77], [-7.66, 7.22, 40.88], [-5.41, 5.93, 40.08], [-5.41, 8.51, 37.97], [-7.66, 7.22, 35.85], [-5.41, 5.93, 35.05], [-7.66, 7.22, 33.16], [-5.41, 5.93, 32.36], [-5.48, 8.54, 30.24], [-7.79, 7.33, 27.81], [-5.69, 5.88, 27.3], [-0.92, 3.34, 48.44], [-12.15, 2.05, 47.87], [-12.14, 4.63, 45.67], [-0.92, 3.34, 43.57], [-12.15, 2.05, 42.77], [-0.92, 3.34, 40.88], [-12.15, 2.05, 40.08], [-12.15, 4.63, 37.97], [-0.92, 3.34, 35.85], [-12.15, 2.05, 35.05], [-0.92, 3.34, 33.16], [-12.15, 2.05, 32.36], [-12.21, 4.59, 30.39], [-0.82, 3.41, 27.86], [-12.03, 2.12, 27.4], [-12.15, 7.21, 48.44], [-9.9, 5.93, 47.87], [-9.9, 8.5, 45.67], [-12.15, 7.22, 43.57], [-9.9, 5.93, 42.77], [-12.15, 7.22, 40.88], [-9.9, 5.93, 40.08], [-9.9, 8.51, 37.97], [-12.15, 7.22, 35.85], [-9.9, 5.93, 35.05], [-12.15, 7.22, 33.16], [-9.9, 5.93, 32.36], [-9.83, 8.58, 30.31], [-11.99, 7.22, 28.39], [-9.77, 5.78, 28.12], [-3.17, 7.21, 48.44], [-0.92, 5.93, 47.87], [-0.92, 8.5, 45.67], [-3.17, 7.22, 43.57], [-0.92, 5.93, 42.77], [-3.17, 7.22, 40.88], [-0.92, 5.93, 40.08], [-0.92, 8.51, 37.97], [-3.17, 7.22, 35.85], [-0.92, 5.93, 35.05], [-3.17, 7.22, 33.16], [-0.92, 5.93, 32.36], [-1.01, 8.49, 30.09], [-3.4, 7.28, 28.08], [-12.75, 5.22, 26.87]], "largest_force_eV_per_A": 0.038}, "notes_on_the_results": {"warnings": ["La₃TaO₇'s bare levels, and so the dipole, are those of its partly filled plane, and may be far from a real surface's. So may the line-up, where the crystals hardly bond.", "The joined cell has rearranged, moving an atom of La in La₃TaO₇ by 2.4 Å and an atom of Mg in BaMg₂As₂ by 3.2 Å, and another search could end elsewhere.", "The crystals have begun to react or mix, and the values include that. These atoms have lost at least half of their shortest bonds to their own crystal, and are bonded to the other: 1 Mg of BaMg₂As₂ (from As to O).", "Alone, the slab of La₃TaO₇ has rearranged, moving an atom of La by 2.3 Å, much as in the joined cell. Its bare levels are that slab's, and the work is measured against it."]}, "run_times": ["structure search with the learned potential PET-MAD and D3 (222 atoms): 949 s on 16 vCPUs (AMD EPYC).", "r²SCAN+rVV10 potentials and edges of a bulk crystal in our DFT code, 2 runs (5 to 22 atoms): 4 to 7 s each on 16 vCPUs (AMD EPYC).", "HSE06 band edges of a bulk crystal in our DFT code (22 atoms): 7 s on 60 vCPUs (AMD EPYC).", "HSE06 band edges of a bulk crystal in our DFT code (5 atoms): 6 s on 16 vCPUs (AMD EPYC).", "r²SCAN+rVV10 relaxation of a slab in our DFT code, 8 runs (90 to 222 atoms): 75 to 3,504 s each on 16 vCPUs (AMD EPYC, Intel Xeon).", "r²SCAN+rVV10 single point of a slab in our DFT code, 7 runs (90 to 222 atoms): 107 to 636 s each on 16 vCPUs (AMD EPYC, Intel Xeon)."]}